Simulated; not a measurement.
{"material": "P6₃/mmc Ti(10-10) on Fm-3m GeTe(100)", "family": "metals on semiconductors and insulators", "design": {"substrate": "GeTe Fm-3m", "film": "Ti", "fit": 1}, "method": "One abrupt interface between two stoichiometric slabs in vacuum, at 0 K, with the film strained to the substrate. Indices are on the axes of each space group's standard setting. Each crystal was relaxed beforehand in r²SCAN+rVV10 in VASP. The learned potential PET-MAD ranked its faces and endings, and with D3 chose the arrangement, and but for magnetic metals and some other magnets set the film's thinning and inner displacements and each slab's far face, which DFT holds as they are. r²SCAN+rVV10 in our DFT code (PAW, 480 eV, dipole correction) relaxed up to 6 Å on each side of the interface, and the same atoms of each slab alone, for up to three pairs of endings. The values are those of the pair with the highest work of separation less the cost of its two cuts, which is the potential's less what the bare slabs gain in DFT. Band edges are those of the unstrained bulk crystals in HSE06, plus any spin–orbit shift from r²SCAN in VASP, lined up by the atoms' potentials in each slab's middle, and followed to the interface along any field there.", "check_against_measurements": {"summary": "The barriers were compared with published measurements on 249 pairs, whatever face was measured and with a pair's two barriers related by its measured gap, and were 0.45 eV off for electrons and 0.53 for holes (root mean square), with the largest misses on wide gaps. Their differences between two substrates under one metal beat predicting none, though for electrons only narrowly without the gaps of over 5 eV, but those between two metals on one substrate didn't: they were 0.44 eV off against 0.38, though 70% of those measured at 0.2 eV or more had the right sign. The works were compared with those of 62 pairs, mostly from liquid drops on ceramics or glass and then raised by 28% (the median by which the solid metals' calculated surface energies exceed their liquids' measured surface tensions), and were 0.76 J/m² too high on average, most of all on nitrides, SiC and diamond, and their differences were worse than predicting none (1.04 against 0.54 J/m²). The dipole is unchecked. Where two metals' barriers were calculated to differ by 0.65 eV or more, the measured difference was typically a third of that, so a ranking of metals is the calculation's, and may not hold in real contacts. The 25 electron barriers that were calculated at 0.6 eV or less, with 1.5 eV or more for holes, were 0.5 eV too low on average. About a fifth of the library was added after this comparison: most of its magnets, ordered alloys and semimetals, every crystal of over 24 atoms, and those with Pr, Nd or a noble gas. Eleven electron barriers with those metals, seven of them Cr's, were then 0.77 eV off, or 0.43 without Cr on BN, which was 2.2 eV too low. Three more were stopped unfinished.", "properties": {"electron barrier": {"bar": "missed, with an error in a change of substrate of 0.63 eV, against a bar of 0.40 and 1.31 for predicting no change", "least_change_taken_as_resolved": "0.65 eV"}, "hole barrier": {"bar": "missed, with an error in a change of substrate of 0.80 eV, against a bar of 0.40 and 1.71 for predicting no change", "least_change_taken_as_resolved": "0.8 eV"}}, "failed": {"a barrier's change between two metals on one substrate": "an error of 0.44 eV, against a bar of 0.40 and 0.38 for predicting no change", "work of separation": "an error in a change of 1.04 J/m², against a bar of 0.45 and 0.54 for predicting no change"}}, "known_limit": "Against measurements of liquid metals on crystals with a gap, this method's works of separation did worse than predicting no change. They are those of ideal, clean faces, and can be many times the measured ones, above all on diamond, SiC and nitrides. Our DFT code often warns that a k-mesh, which is shifted off Γ, lacks the crystal's symmetry. For 107 bulk crystals with that warning, the HSE06 gaps were within 0.1 eV of VASP's. Its effect on the slabs is untested.", "warnings": ["Spin–orbit coupling may close or invert GeTe's gap, which these edges don't allow for, so they may be out by a few tenths of an eV.", "Nothing tests how far the two crystals would react in time, or whether this interface could be grown. Other faces, endings or oxygen contents can give very different values."], "caution": "Some of these results are doubtful; see the notes after them.", "substrate": {"formula": "GeTe", "space_group": "Fm-3m", "lattice_lengths_A": [5.945, 5.945, 5.945], "face": "(100)", "cells_in_the_ending": 1, "outer_planes_before_relaxing": "GeTe, GeTe at 3.0 Å", "on_the_relaxed_bare_face": "each element's outermost atom lies at a depth of 0.0 Å for Te and 0.2 Å for Ge", "hse06_gap_eV": 0.28, "r2scan_rvv10_gap_without_spin_orbit_coupling_eV": 0.12, "spin_orbit_coupling_included": true, "bare_ionisation_energy_eV": 4.3, "bare_electron_affinity_eV": 4.02}, "film": {"formula": "Ti", "space_group": "P6_3/mmc", "lattice_lengths_A": [2.93, 2.93, 4.638], "face": "(10-10)", "cells_in_the_ending": 1, "outer_planes_before_relaxing": "Ti, Ti at 0.8 Å, Ti at 2.5 Å", "note": "The lattice lengths are the unstrained crystal's, and the bare levels the strained film's.", "bare_work_function_eV": 3.94}, "fit": "4 cells of Ti(10-10) on 3 of GeTe(100), with [1-210] along [001], in 53.0 Å² and 88 atoms; the film is strained by +1.5% and −3.9% in the plane and +1.0% along its normal", "values": {"electron_barrier_eV": 0.42, "hole_barrier_eV": -0.14, "work_of_separation_J_per_m2": 3.35, "shortest_distance_across_A": 2.46, "interface_dipole_eV": -0.5}, "standard_errors": {"electron_barrier_eV": 0.2, "hole_barrier_eV": 0.2, "interface_dipole_eV": 0.2}, "definitions": {"electron_barrier_eV": "The substrate's conduction edge less the Fermi level.", "hole_barrier_eV": "The Fermi level less the substrate's valence edge.", "work_of_separation_J_per_m2": "The energy to part the interface into two relaxed slabs, with the film still strained.", "shortest_distance_across_A": "The shortest distance between an atom of the substrate and one of the film.", "interface_dipole_eV": "How far joining raises the film's levels against the substrate's, from where a common vacuum level puts them.", "standard_errors": "Rough allowances for tied endings, a field in a slab, charge in r²SCAN's bands or a semimetal's gap on the k-mesh. They aren't statistical, and leave out the method's own error."}, "search": ["the learned potential PET-MAD, with D3's dispersion, relaxed 32 placings, and has a work of separation of 3.03 J/m² for this one", "GeTe ends, before relaxing and in one cell of its face, in GeTe, GeTe at 3.0 Å", "Ti ends, before relaxing and in one cell of its face, in Ti, Ti at 0.8 Å, Ti at 2.5 Å"], "other_endings": [], "bonding": "shortest distance across 2.46 Å (Ti–Ge, the film's atom first); contacts within 1.17 times their covalent radii and 0.7 Å of both atoms' shortest: Ti–Ge 30.2 per nm² at 2.46–2.85 Å, Ti–Te 13.2 per nm² at 2.72–3.01 Å", "structure": {"cell_A": [[4.204, 4.204, 0.0], [-8.407, 4.204, 0.0], [0.0, 0.0, 48.0]], "symbols": "Ge Te Ge Te Ge Te Ge Te Ge Te Ge Te Ge Te Ge Te Ge Te Ge Te Ge Te Ge Te Ge Te Ge Te Ge Te Ge Te Ge Te Ge Te Ge Te Ge Te Ge Te Ge Te Ge Te Ge Te Ti Ti Ti Ti Ti Ti Ti Ti Ti Ti Ti Ti Ti Ti Ti Ti Ti Ti Ti Ti Ti Ti Ti Ti Ti Ti Ti Ti Ti Ti Ti Ti Ti Ti Ti Ti Ti Ti Ti Ti", "substrate_atoms": 48, "positions_from_the_learned_potential_A": [[-2.1, 6.47, 7.28], [-4.2, 4.08, 7.11], [-4.21, 4.3, 9.94], [-2.1, 6.2, 10.06], [-2.1, 6.31, 13.08], [-4.2, 4.2, 13.08], [-4.2, 4.2, 16.06], [-2.1, 6.31, 16.06], [-2.1, 6.31, 19.03], [-4.2, 4.2, 19.03], [-4.2, 4.2, 22.0], [-2.1, 6.31, 22.0], [-2.24, 6.28, 24.81], [-4.15, 4.19, 24.96], [-4.41, 4.32, 28.08], [-2.2, 6.38, 27.83], [2.1, 2.27, 7.28], [-4.2, 8.29, 7.11], [-0.0, 0.09, 9.94], [-6.3, 6.2, 10.06], [2.1, 2.1, 13.08], [0.0, 0.0, 13.08], [0.0, 0.0, 16.06], [2.1, 2.1, 16.06], [2.1, 2.1, 19.03], [0.0, 0.0, 19.03], [0.0, 0.0, 22.0], [2.1, 2.1, 22.0], [1.94, 2.14, 24.82], [-8.34, 4.19, 24.95], [-4.07, 8.19, 28.09], [-6.21, 6.2, 27.83], [-2.1, 2.27, 7.28], [0.0, 4.08, 7.11], [-0.0, 4.3, 9.94], [-2.1, 2.0, 10.06], [-2.1, 2.1, 13.08], [0.0, 4.2, 13.08], [0.0, 4.2, 16.06], [-2.1, 2.1, 16.06], [-2.1, 2.1, 19.03], [0.0, 4.2, 19.03], [0.0, 4.2, 22.0], [-2.1, 2.1, 22.0], [-2.27, 2.06, 24.87], [0.07, 4.21, 25.04], [-0.07, 4.11, 28.77], [-2.1, 2.08, 28.22], [-0.14, 4.04, 40.89], [-4.87, 2.45, 40.09], [0.92, 5.1, 38.46], [-3.81, 3.52, 37.65], [-0.12, 4.05, 35.95], [-4.85, 2.47, 35.09], [0.96, 5.13, 33.53], [-3.87, 3.51, 32.45], [0.01, 4.19, 31.29], [-4.48, 2.34, 29.86], [-5.4, 5.09, 40.89], [2.49, 3.51, 40.09], [-4.33, 6.15, 38.46], [-0.66, 0.37, 37.65], [-5.38, 5.1, 35.95], [2.5, 3.52, 35.09], [-4.33, 6.15, 33.31], [3.54, 4.51, 32.45], [-5.18, 5.35, 30.61], [2.36, 3.9, 29.87], [-2.24, 1.94, 40.89], [-2.77, 4.56, 40.09], [-1.18, 3.0, 38.46], [-1.71, 5.62, 37.65], [-2.23, 1.95, 35.95], [-2.75, 4.57, 35.09], [-1.16, 3.02, 33.55], [-1.79, 5.64, 32.48], [-2.04, 2.14, 31.14], [-2.49, 4.53, 29.87], [-3.29, 7.19, 40.89], [0.38, 1.4, 40.09], [-6.43, 4.05, 38.46], [1.44, 2.47, 37.65], [-3.28, 7.2, 35.95], [0.4, 1.42, 35.09], [-6.43, 4.05, 33.31], [1.46, 2.39, 32.48], [-3.03, 7.41, 30.6], [0.36, 1.7, 29.88]], "relaxed_positions_A": [[-2.1, 6.47, 7.28], [-4.2, 4.08, 7.11], [-4.21, 4.3, 9.94], [-2.1, 6.2, 10.06], [-2.1, 6.31, 13.08], [-4.2, 4.2, 13.08], [-4.2, 4.2, 16.06], [-2.1, 6.31, 16.06], [-2.1, 6.31, 19.03], [-4.2, 4.2, 19.03], [-4.2, 4.2, 22.0], [-2.1, 6.31, 22.0], [-2.36, 6.25, 24.86], [-4.21, 4.18, 24.93], [-5.17, 4.74, 29.61], [-1.98, 6.1, 27.9], [2.1, 2.27, 7.28], [-4.2, 8.29, 7.11], [-0.0, 0.09, 9.94], [-6.3, 6.2, 10.06], [2.1, 2.1, 13.08], [0.0, 0.0, 13.08], [0.0, 0.0, 16.06], [2.1, 2.1, 16.06], [2.1, 2.1, 19.03], [0.0, 0.0, 19.03], [0.0, 0.0, 22.0], [2.1, 2.1, 22.0], [1.84, 2.02, 24.87], [-8.42, 4.17, 24.93], [-3.55, 7.38, 29.53], [-6.37, 6.28, 27.82], [-2.1, 2.27, 7.28], [0.0, 4.08, 7.11], [-0.0, 4.3, 9.94], [-2.1, 2.0, 10.06], [-2.1, 2.1, 13.08], [0.0, 4.2, 13.08], [0.0, 4.2, 16.06], [-2.1, 2.1, 16.06], [-2.1, 2.1, 19.03], [0.0, 4.2, 19.03], [0.0, 4.2, 22.0], [-2.1, 2.1, 22.0], [-2.34, 2.07, 24.81], [0.01, 4.2, 24.96], [-0.31, 3.89, 29.54], [-2.0, 2.26, 28.35], [-0.14, 3.97, 41.58], [-4.87, 2.39, 40.77], [0.92, 5.03, 39.14], [-3.81, 3.45, 38.33], [-0.13, 3.98, 36.63], [-4.85, 2.4, 35.78], [0.93, 5.07, 34.19], [-3.79, 3.35, 32.78], [0.48, 4.38, 31.82], [-4.27, 2.26, 29.97], [-5.4, 5.02, 41.58], [2.48, 3.44, 40.77], [-4.33, 6.08, 39.14], [-0.66, 0.3, 38.33], [-5.38, 5.03, 36.63], [2.5, 3.46, 35.78], [-4.27, 5.99, 34.05], [3.54, 4.57, 33.14], [-4.83, 6.54, 31.54], [2.33, 4.11, 29.7], [-2.24, 1.87, 41.58], [-2.77, 4.49, 40.77], [-1.18, 2.93, 39.14], [-1.71, 5.56, 38.33], [-2.23, 1.88, 36.63], [-2.75, 4.51, 35.78], [-1.15, 3.04, 34.05], [-1.67, 5.61, 33.07], [-1.77, 2.25, 31.35], [-2.73, 4.84, 30.42], [-3.3, 7.12, 41.58], [0.38, 1.34, 40.77], [-6.44, 3.98, 39.14], [1.44, 2.4, 38.33], [-3.28, 7.13, 36.63], [0.4, 1.35, 35.78], [-6.4, 3.94, 34.21], [1.42, 2.29, 33.21], [-2.16, 8.08, 31.73], [0.69, 1.52, 30.26]], "largest_force_eV_per_A": 0.066}, "notes_on_the_results": {"warnings": ["The Fermi level has reached r²SCAN's own valence band, whose carriers hold it back, so the barriers are less sure. The edges are read just behind the relaxed atoms.", "A negative barrier's size isn't reliable, since the edges were corrected after the charge had settled, and the k-mesh misses the band's extremum. It means that there is little or no barrier, and that the other is about the gap.", "The joined cell has rearranged, moving an atom of Ge in GeTe by 2.0 Å and an atom of Ti in Ti by 1.6 Å, and another search could end elsewhere.", "The crystals have begun to react or mix, and the values include that. These atoms have lost at least half of their shortest bonds to their own crystal, and are bonded to the other: 1 Ge of GeTe (from Te to Ti)."]}, "run_times": ["structure search with the learned potential PET-MAD and D3 (88 atoms): 94 s on 16 vCPUs (Intel Xeon).", "r²SCAN+rVV10 potentials and edges of a bulk crystal in our DFT code (2 atoms): 3 s on 16 vCPUs (AMD EPYC).", "HSE06 band edges of a bulk crystal in our DFT code (2 atoms): 5 s on 16 vCPUs (AMD EPYC).", "r²SCAN+rVV10 relaxation of a slab in our DFT code, 3 runs (40 to 88 atoms): 110 to 1,421 s each on 16 vCPUs (Intel Xeon).", "r²SCAN+rVV10 single point of a slab in our DFT code, 3 runs (40 to 88 atoms): 70 to 392 s each on 16 vCPUs (Intel Xeon)."]}